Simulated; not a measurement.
{"formula": "Ca(AsF6)2", "space_group": "I-42d", "property": "orbital make-up of the electronic states", "method": {"name": "r²SCAN, with Löwdin's projections of the states", "program": "our DFT code", "known_error": "In our tests on 61 crystals, our DFT code and VASP agreed within 0.05 eV on a centre and 1 point on a share nine times in ten, but another choice of orbitals often changes a share by 10 to 60% of itself, and typically moves a centre by 0.1 eV, or by 0.3 for an early metal's d and 0.7 for a metal's p."}, "notes": ["Our DFT code projects the states on free atoms' orbitals, made orthogonal by Löwdin's method, and our own script averages over energy, so counts and shares are approximate.", "A shell's centre is the mean energy of the middle 80% of its filled states, over all its element's atoms, and its marks are the means around their 10% and 90% points. Its count includes its share of the bonds, so a formally empty shell has one too.", "What a shell has below the lowest energy that is counted, as in the 2s bands of N, O and F, is left out, so its count can be short.", "Energies are from the valence-band top, and states are counted down to −12 eV, or −17 for As 4s. A shell may have gaps between its marks, so its centre is a mean and needn't be a level. Weight in a distant band can pull a mark far out, and the centre too.", "The shares of the highest filled and the lowest empty state are means over any states that are degenerate with them. Those within 0.3 eV can differ, since a flatter band nearby can outweigh that state.", "The rest of the states lies in shells that aren't named, such as most elements' outer s, or in no orbital, as between the atoms. Most metals' empty p shells aren't projected on, so their neighbours' counts and shares take in part of that weight.", "The empty d shell of Ca is projected on for the shares, and not for the counts.", "The d shell of Ca is wide enough to take in part of the neighbours' states, so its weight in the filled states can be too high.", "The remaining notes are on the crystal's structure and ground state.", "The gap of a halide in r²SCAN is typically 25 to 35% too narrow, by our tests."], "caution": "The crystal's structure or ground state is in some doubt; see the notes after the results.", "structure": {"cell": {"a": 7.779, "c": 15.618}, "sites": [["Ca", "4a", 0, 0, 0], ["As", "8c", 0, 0, 0.2197], ["F", "16e", 0.0413, 0.1459, 0.8643], ["F", "16e", 0.0454, 0.1538, 0.7069], ["F", "16e", 0.063, 0.2186, 0.2165]], "relaxed_in": "r²SCAN", "starting_structure": "a guess, made by putting other elements into another crystal's structure, and relaxing or resizing it with learned potentials"}, "values": {"filled_shells": {"As 4s": {"electrons_per_atom": 0.6, "centre_eV": -8.29, "lower_mark_eV": -8.4, "upper_mark_eV": -8.2}, "As 4p": {"electrons_per_atom": 0.9, "centre_eV": -4.51, "lower_mark_eV": -5.0, "upper_mark_eV": -3.6}, "F 2p": {"electrons_per_atom": 5.6, "centre_eV": -1.68, "lower_mark_eV": -4.7, "upper_mark_eV": -0.2}}, "shares_within_0.3_eV_of_the_valence_band_top_percent": {"F 2p": 99}, "shares_within_0.3_eV_of_the_conduction_band_bottom_percent": {"As 4s": 41, "F 2p": 35, "Ca 3d": 1, "the rest": 22}, "shares_of_the_highest_filled_state_percent": {"F 2p": 99}, "shares_of_the_lowest_empty_state_percent": {"As 4s": 39, "F 2p": 32, "Ca 3d": 1, "the rest": 28}}, "ground_state": {"method": "r²SCAN", "program": "our DFT code", "energy_above_hull_meV_per_atom": 0, "magnetic_order": "none"}, "notes_on_the_results": {"notes": ["The remaining notes are on the crystal's structure and ground state.", "Learned potentials relaxed some other structures of this formula and put them higher, and DFT didn't calculate them, so one may still be lower."]}, "run_times": {"this_property": ["Our DFT code, r²SCAN single point with density of states, 2 runs (30 atoms, 4×4×4 k-mesh, 8×8×8 k-mesh for the density of states): 63 to 65 s each on 16 vCPUs (AMD EPYC).", "Of these, the runs added for the analysis of the shells (methods run: r²SCAN) used 17 vCPU-minutes.", "Of these, the runs added for the analysis of the band edges (methods run: r²SCAN) used 17 vCPU-minutes.", "A calculation may also rest on runs that weren't added for it."]}}